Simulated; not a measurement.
{"series": "Diffusion of Cu in place of Ni, with one Ni vacancy, along interfaces of NiAl (CsCl type)", "what_changes": "the liner or cap", "about": "These values are gathered from the members' own records, and the series may have further members that aren't given here. A pair of members is compared in the methods that have both. The methods disagree on it if two put it in opposite orders, each by more than any stated margin, and it's otherwise too close to tell if one is within that margin. Signs are counted likewise. A percentage is null where the mean size is within the margin. Agreement between methods doesn't show that they're right.", "quantities": [{"quantity": "migration barrier in the easiest direction, in eV", "methods_and_checks": ["r²SCAN forms and saddles in the DFT code, from a learned potential's search, with the other methods as single points on those structures, scaled to their own lattices. They're at 0 K, with one defect in a small periodic cell. Each migration barrier counts from the lowest state in its own cell, so an interface that binds the mover can have a higher one than the crystal and still carry more. A migration barrier leaves out the cost of forming the defect. Antisites weren't sought beside a guest, while one of the host's own defects stands for any small group that was found with that atom less or more. Guests weren't tried inside the liner or cap. This sort missed its lab check, of activation energies along wires' interfaces. Differences between liners or caps were off by 0.39 eV, or 128% of their measured size. Real liners and caps are often amorphous, and ours are crystals."], "members": [{"member": "coincidence interface of NiAl(110) with O-terminated α-quartz SiO2(0001)", "note": "At the interface a lone Ni vacancy's lowest route passes through antisites in r²SCAN. Those weren't sought systematically beside the guest, so the guest's barrier may be too high, and its values don't compare with that vacancy's. The clean interface already has Ni on sites of the crystal's Al (1.3 to 1.6 Å from the plane). Sites here are named by their atoms in the clean cell. So a guest or vacancy in such an atom's place is really on the other sublattice, and its binding includes that antisite's removal, while the other element in its place restores the crystal's order.", "r²SCAN": 3.27, "PBEsol": 3.11, "RPBE": 3.02}, {"member": "coincidence interface of NiAl(110) with Si-terminated 3C-SiC(111)", "note": "For Cu in place of Ni, with one Ni vacancy, at the interface: its route along [1-10] passes a form with an atom on another element's site, and such routes weren't sought systematically.", "r²SCAN": 3.06, "PBEsol": 2.82, "RPBE": 2.59}, {"member": "coincidence interface of NiAl(110) with Ta-terminated WC-type TaN(0001)", "note": "For Cu in place of Ni, with one Ni vacancy, at the interface: in this narrow cell it can travel through its periodic image, by a closed row of displaced atoms or by leaving a part of itself behind, which is no lone defect's route. Such forms, and the hops whose proposed paths do so, were set aside. At the interface a lone Ni vacancy's lowest route passes through antisites in r²SCAN. Those weren't sought systematically beside the guest, so the guest's barrier may be too high, and its values don't compare with that vacancy's.", "r²SCAN": 3.39, "PBEsol": 3.19, "RPBE": 2.88}], "agreement": {"margin": 0.05, "all methods": {"on_each_member's_sign": {"agree": 3, "disagree": 0}, "on_each_pair's_order": {"agree": 2, "disagree": 1}}, "PBEsol against r²SCAN": {"on_each_member's_sign": {"agree": 3, "disagree": 0}, "on_each_pair's_order": {"agree": 3, "disagree": 0}, "mean_difference": -0.2, "mean_absolute_difference_as_percent_of_the_mean_size": 6.2, "mean_absolute_difference_in_changes_between_members_as_percent_of_their_mean_size": 24.2}, "RPBE against r²SCAN": {"on_each_member's_sign": {"agree": 3, "disagree": 0}, "on_each_pair's_order": {"agree": 2, "disagree": 1}, "mean_difference": -0.41, "mean_absolute_difference_as_percent_of_the_mean_size": 12.7, "mean_absolute_difference_in_changes_between_members_as_percent_of_their_mean_size": 78.8}}}, {"quantity": "segregation energy of the lowest state, in eV (negative where it's bound)", "methods_and_checks": ["r²SCAN forms and saddles in the DFT code, from a learned potential's search, with the other methods as single points on those structures, scaled to their own lattices. They're at 0 K, with one defect in a small periodic cell. Each migration barrier counts from the lowest state in its own cell, so an interface that binds the mover can have a higher one than the crystal and still carry more. A migration barrier leaves out the cost of forming the defect. Antisites weren't sought beside a guest, while one of the host's own defects stands for any small group that was found with that atom less or more. Guests weren't tried inside the liner or cap. This sort missed its lab check, of activation energies along wires' interfaces. Differences between liners or caps were off by 0.39 eV, or 128% of their measured size. Real liners and caps are often amorphous, and ours are crystals. "], "members": [{"member": "coincidence interface of NiAl(110) with O-terminated α-quartz SiO2(0001)", "note": "At the interface a lone Ni vacancy's lowest route passes through antisites in r²SCAN. Those weren't sought systematically beside the guest, so the guest's barrier may be too high, and its values don't compare with that vacancy's. The clean interface already has Ni on sites of the crystal's Al (1.3 to 1.6 Å from the plane). Sites here are named by their atoms in the clean cell. So a guest or vacancy in such an atom's place is really on the other sublattice, and its binding includes that antisite's removal, while the other element in its place restores the crystal's order.", "r²SCAN": -2.14, "PBEsol": -1.99, "RPBE": -2.01}, {"member": "coincidence interface of NiAl(110) with Si-terminated 3C-SiC(111)", "note": "For Cu in place of Ni, with one Ni vacancy, at the interface: its route along [1-10] passes a form with an atom on another element's site, and such routes weren't sought systematically.", "r²SCAN": -0.43, "PBEsol": -0.35, "RPBE": -0.41}, {"member": "coincidence interface of NiAl(110) with Ta-terminated WC-type TaN(0001)", "note": "For Cu in place of Ni, with one Ni vacancy, at the interface: in this narrow cell it can travel through its periodic image, by a closed row of displaced atoms or by leaving a part of itself behind, which is no lone defect's route. Such forms, and the hops whose proposed paths do so, were set aside. At the interface a lone Ni vacancy's lowest route passes through antisites in r²SCAN. Those weren't sought systematically beside the guest, so the guest's barrier may be too high, and its values don't compare with that vacancy's.", "r²SCAN": -0.69, "PBEsol": -0.65, "RPBE": -0.59}], "agreement": {"margin": 0.05, "all methods": {"on_each_member's_sign": {"agree": 3, "disagree": 0}, "on_each_pair's_order": {"agree": 3, "disagree": 0}}, "PBEsol against r²SCAN": {"on_each_member's_sign": {"agree": 3, "disagree": 0}, "on_each_pair's_order": {"agree": 3, "disagree": 0}, "mean_difference": 0.09, "mean_absolute_difference_as_percent_of_the_mean_size": 8.3, "mean_absolute_difference_in_changes_between_members_as_percent_of_their_mean_size": 6.4}, "RPBE against r²SCAN": {"on_each_member's_sign": {"agree": 3, "disagree": 0}, "on_each_pair's_order": {"agree": 3, "disagree": 0}, "mean_difference": 0.0833, "mean_absolute_difference_as_percent_of_the_mean_size": 7.7, "mean_absolute_difference_in_changes_between_members_as_percent_of_their_mean_size": 6.4}}}, {"quantity": "migration barrier in the easiest direction less the perfect crystal's, in eV", "methods_and_checks": ["r²SCAN forms and saddles in the DFT code, from a learned potential's search, with the other methods as single points on those structures, scaled to their own lattices. They're at 0 K, with one defect in a small periodic cell. Each migration barrier counts from the lowest state in its own cell, so an interface that binds the mover can have a higher one than the crystal and still carry more. A migration barrier leaves out the cost of forming the defect. Antisites weren't sought beside a guest, while one of the host's own defects stands for any small group that was found with that atom less or more. Guests weren't tried inside the liner or cap. This sort missed its lab check, of activation energies along wires' interfaces. Differences between liners or caps were off by 0.39 eV, or 128% of their measured size. Real liners and caps are often amorphous, and ours are crystals."], "members": [{"member": "coincidence interface of NiAl(110) with O-terminated α-quartz SiO2(0001)", "note": "At the interface a lone Ni vacancy's lowest route passes through antisites in r²SCAN. Those weren't sought systematically beside the guest, so the guest's barrier may be too high, and its values don't compare with that vacancy's. The clean interface already has Ni on sites of the crystal's Al (1.3 to 1.6 Å from the plane). Sites here are named by their atoms in the clean cell. So a guest or vacancy in such an atom's place is really on the other sublattice, and its binding includes that antisite's removal, while the other element in its place restores the crystal's order.", "r²SCAN": 0.45, "PBEsol": 0.44, "RPBE": 0.61}, {"member": "coincidence interface of NiAl(110) with Si-terminated 3C-SiC(111)", "note": "For Cu in place of Ni, with one Ni vacancy, at the interface: its route along [1-10] passes a form with an atom on another element's site, and such routes weren't sought systematically.", "r²SCAN": 0.24, "PBEsol": 0.16, "RPBE": 0.19}, {"member": "coincidence interface of NiAl(110) with Ta-terminated WC-type TaN(0001)", "note": "For Cu in place of Ni, with one Ni vacancy, at the interface: in this narrow cell it can travel through its periodic image, by a closed row of displaced atoms or by leaving a part of itself behind, which is no lone defect's route. Such forms, and the hops whose proposed paths do so, were set aside. At the interface a lone Ni vacancy's lowest route passes through antisites in r²SCAN. Those weren't sought systematically beside the guest, so the guest's barrier may be too high, and its values don't compare with that vacancy's.", "r²SCAN": 0.56, "PBEsol": 0.52, "RPBE": 0.48}], "agreement": {"margin": 0.05, "all methods": {"on_each_member's_sign": {"agree": 3, "disagree": 0}, "on_each_pair's_order": {"agree": 2, "disagree": 1}}, "PBEsol against r²SCAN": {"on_each_member's_sign": {"agree": 3, "disagree": 0}, "on_each_pair's_order": {"agree": 3, "disagree": 0}, "mean_difference": -0.0433, "mean_absolute_difference_as_percent_of_the_mean_size": 10.4, "mean_absolute_difference_in_changes_between_members_as_percent_of_their_mean_size": 21.9}, "RPBE against r²SCAN": {"on_each_member's_sign": {"agree": 3, "disagree": 0}, "on_each_pair's_order": {"agree": 2, "disagree": 1}, "mean_difference": 0.01, "mean_absolute_difference_as_percent_of_the_mean_size": 23.2, "mean_absolute_difference_in_changes_between_members_as_percent_of_their_mean_size": 75.0}}}, {"quantity": "activation energy of that mover's dilute flux in the easiest direction less the perfect crystal's, in eV (with the segregation energy counted)", "methods_and_checks": ["r²SCAN forms and saddles in the DFT code, from a learned potential's search, with the other methods as single points on those structures, scaled to their own lattices. They're at 0 K, with one defect in a small periodic cell. Each migration barrier counts from the lowest state in its own cell, so an interface that binds the mover can have a higher one than the crystal and still carry more. A migration barrier leaves out the cost of forming the defect. Antisites weren't sought beside a guest, while one of the host's own defects stands for any small group that was found with that atom less or more. Guests weren't tried inside the liner or cap. This sort missed its lab check, of activation energies along wires' interfaces. Differences between liners or caps were off by 0.39 eV, or 128% of their measured size. Real liners and caps are often amorphous, and ours are crystals. "], "members": [{"member": "coincidence interface of NiAl(110) with O-terminated α-quartz SiO2(0001)", "note": "At the interface a lone Ni vacancy's lowest route passes through antisites in r²SCAN. Those weren't sought systematically beside the guest, so the guest's barrier may be too high, and its values don't compare with that vacancy's. The clean interface already has Ni on sites of the crystal's Al (1.3 to 1.6 Å from the plane). Sites here are named by their atoms in the clean cell. So a guest or vacancy in such an atom's place is really on the other sublattice, and its binding includes that antisite's removal, while the other element in its place restores the crystal's order.", "r²SCAN": -1.69, "PBEsol": -1.55, "RPBE": -1.4}, {"member": "coincidence interface of NiAl(110) with Si-terminated 3C-SiC(111)", "note": "For Cu in place of Ni, with one Ni vacancy, at the interface: its route along [1-10] passes a form with an atom on another element's site, and such routes weren't sought systematically.", "r²SCAN": -0.19, "PBEsol": -0.19, "RPBE": -0.22}, {"member": "coincidence interface of NiAl(110) with Ta-terminated WC-type TaN(0001)", "note": "For Cu in place of Ni, with one Ni vacancy, at the interface: in this narrow cell it can travel through its periodic image, by a closed row of displaced atoms or by leaving a part of itself behind, which is no lone defect's route. Such forms, and the hops whose proposed paths do so, were set aside. At the interface a lone Ni vacancy's lowest route passes through antisites in r²SCAN. Those weren't sought systematically beside the guest, so the guest's barrier may be too high, and its values don't compare with that vacancy's.", "r²SCAN": -0.12, "PBEsol": -0.13, "RPBE": -0.12}], "agreement": {"margin": 0.05, "all methods": {"on_each_member's_sign": {"agree": 3, "disagree": 0}, "on_each_pair's_order": {"agree": 3, "disagree": 0}}, "PBEsol against r²SCAN": {"on_each_member's_sign": {"agree": 3, "disagree": 0}, "on_each_pair's_order": {"agree": 3, "disagree": 0}, "mean_difference": 0.0433, "mean_absolute_difference_as_percent_of_the_mean_size": 7.5, "mean_absolute_difference_in_changes_between_members_as_percent_of_their_mean_size": 9.6}, "RPBE against r²SCAN": {"on_each_member's_sign": {"agree": 3, "disagree": 0}, "on_each_pair's_order": {"agree": 3, "disagree": 0}, "mean_difference": 0.0867, "mean_absolute_difference_as_percent_of_the_mean_size": 16.0, "mean_absolute_difference_in_changes_between_members_as_percent_of_their_mean_size": 20.4}}}]}